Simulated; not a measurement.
{"reaction": "SiCl(CH3)3 + N2H4 → SiCl(CH3)2(NHNH2) + CH4", "what": "Protolysis in the gas: the NH2NH of N2H4 takes the place of CH3 on Si, and that leaves with its H.", "about": "One reaction of two uncharged molecules in the gas. The first is a precursor for atomic layer or chemical vapour deposition, a fragment of one or the product of its earlier exchanges, and the other a co-reactant, etchant, by-product or radical that it may meet. Such reactions run where doses overlap, and are only analogues of those on a surface. The reaction was listed by rule, so the same pair may react faster in another way, and its molecules may never have been made. Each is taken as a monomer, though some, such as BH3 and many of Al's, dimerise. Formulas show which atoms are joined, and no multiple bonds.", "method": {"program": "PySCF 2.15.1, in Gaussian basis sets with density fitting. Elements beyond Kr have scalar-relativistic core potentials, and lighter ones no relativity.", "search": "The learned potential OrbMol-v2 searched each molecule's shapes, conformers and spins. It sought the path from random guesses with the bonds half made, and by drawing the free molecules together, and followed each saddle down on both sides. Isomers of one complex are taken to interconvert freely.", "structures": "The lowest few forms of each molecule and the lowest path's saddles were relaxed in ωB97X-D3(BJ), in def2-TZVP with def2-SVP on C and H. So were that path's intermediates, and the reactants' complex and the deepest one where the potential binds them by over 34 kJ/mol, in one whole spin. That functional also gave the harmonic vibrations (by finite differences), the dipoles, the Mayer bond orders and the Hirshfeld charges, whose free atoms are spherical, spin-restricted Hartree–Fock ones.", "energies": "Single points on those structures in def2-TZVPD, with no counterpoise correction. ωB97M-V is the main method, and each molecule has the spin that is lowest in it. Open shells are unrestricted, and so is a singlet saddle, pair's complex or molecule with a partly filled d shell, where ωB97X-D3(BJ) finds that lower. Those states were tested for stability only in that functional, from which the others start. The d⁰ molecules of Cr, Ru and Os were tested too, unless a doubt says otherwise, but are taken as open shells only where all four functionals prefer that by 8 kJ/mol or more, since exact exchange favours it. Other singlet molecules are restricted and untested. r²SCAN has no exact exchange, and usually puts barriers too low. Spin–orbit coupling is left out, but for the levels of free O, OH and halogen atoms, which are from separate first-order PBE0 runs in our DFT code.", "CCSD(T)": "On restricted Hartree–Fock orbitals with a frozen core, in def2-TZVPP, plus MP2's change on going to def2-QZVPP. It isn't extrapolated to a complete basis. Transition metals' outer s and p shells, and the d shells of Ga to Br and In to I, are correlated in these valence bases with no counterpoise correction, which overbinds their saddles and complexes (by up to 26 kJ/mol, or 39%, in a few tests in MP2).", "thermal_terms": "Ideal gases at 1 bar, of rigid rotors with unscaled harmonic vibrations, each in one conformer. The entropy of modes under about 100 cm⁻¹ is damped by Grimme's formula. All the methods share these terms.", "rates": "Transition-state theory from the free reactants over each saddle, with Eckart's tunnelling. That is in series with their meeting, as hard spheres 5 Å across, and with the products' parting, by detailed balance with such a meeting (or for a single product, with its falling apart at kT/h). They're forward rates, in the limit of high pressure, with any complex in a steady state. An error of 10 kJ/mol changes one eightfold at 300 °C. The shared entropies' error can be tenfold too, and isn't in the spread."}, "known_errors": ["Against measurements on small molecules, ωB97M-V missed three of our five marks. Its reaction enthalpies are off by 7 kJ/mol on average (8%) in 27 cases with no transition metal, which passed, and by 20 (24%) in 14 with one, which missed. Its 16 rates of abstraction are off threefold on average, which passed. Its 12 other rates are off twentyfold, and their changes between like cases by 106%, which missed. The worst are its only two of transition metals: Ti(NMe2)4 with NH3 is ten million times too slow, for no known reason, and Fe(CO)4 with H2, which changes spin, 20,000 times too fast. Its 20 activation energies are off by 7 kJ/mol (42%), which missed. In that order CCSD(T), which lacks that Ti case, is off by 6%, 16%, elevenfold, eightfold and 21%. Four more cases have no calculated rate. Nearly all the rates are of silanes and germanes, and none is of Mo, W, Ru, Rh or Ir, nor of an exchange between centres, a silylation, an addition to an oxo or a transfer of O.", "In 47 random cases with a rate, most of them small, a separate search from other random starts gave one over ten times higher in 1 (2%), by 300,000 times, and over ten times lower in 2.", "DFT refines only the potential's lowest saddle for a stage, unless that fails. "], "molecules": {"SiCl(CH3)3": {"spin": "singlet", "reacting_bonds": ["Si–C 1.86 Å, order 1.15"], "charges_e": ["Si +0.39"], "dipole_D": 2.32, "symmetry_number": 3}, "N2H4": {"spin": "singlet", "reacting_bonds": ["H–N 1.02 Å, order 0.99"], "dipole_D": 2.04, "symmetry_number": 2}, "SiCl(CH3)2(NHNH2)": {"spin": "singlet", "reacting_bonds": ["Si–N 1.71 Å, order 1.19; summed over that group's 2 donor atoms, 1.27"], "charges_e": ["Si +0.41"], "dipole_D": 1.94, "symmetry_number": 1}, "CH4": {"spin": "singlet", "reacting_bonds": ["H–C 1.10 Å, order 1.00"], "dipole_D": 0.0, "symmetry_number": 12}}, "reaction_enthalpy_at_298_K_kJ_mol": {"ωB97M-V": -65.6, "PW6B95-D3(BJ)": -66.7, "PBE0-D3(BJ)": -62.1, "r²SCAN-D4": -68.0, "CCSD(T)": -65.3, "range": "5.9 kJ/mol, 9% of their mean size", "signs": "agree"}, "of_which_zero_point_kJ_mol": -3.6, "reaction_entropy_at_298_K_J_mol_K": -12.2, "ωB97M-V_reaction_free_energy_at_1_bar_kJ_mol": {"100 °C": -60.8, "200 °C": -59.3, "300 °C": -57.7, "400 °C": -56.0}, "paths": [{"whole_spin": "singlet", "tries": 176, "path": "The lowest found. A lower one may exist.", "stages": [{"saddle_between": "the reactants' complex and the products' complex, by descents on the potential, whose saddle is like this one", "imaginary_mode_cm-1": "1256i", "enthalpy_over_the_free_reactants_at_298_K_kJ_mol": {"ωB97M-V": 213.0, "PW6B95-D3(BJ)": 211.7, "PBE0-D3(BJ)": 202.0, "r²SCAN-D4": 196.8, "CCSD(T)": 220.1, "range": "23.3 kJ/mol, 11% of their mean size", "signs": "agree"}, "of_which_zero_point_kJ_mol": -4.7, "entropy_at_298_K_J_mol_K": -169.1, "parting": ["Si–C 2.19 Å, order 0.62", "H–N 1.38 Å, order 0.29"], "forming": ["Si–N 1.92 Å, order 0.73", "H–C 1.30 Å, order 0.48"], "other_bonds_between_the_two": ["Si–H 1.80 Å, order 0.18"], "charge_on_the_first_reactants_atoms_e": -0.03, "structure_Å": "C 0.00 0.00 0.00; H 0.81 0.74 -0.14; H -0.92 0.59 0.04; H -0.02 -0.68 -0.85; Si -0.66 -1.28 1.66; C 0.13 -2.98 1.69; H 0.84 -3.12 2.51; H -0.66 -3.74 1.76; H 0.65 -3.16 0.74; C -1.86 -0.70 2.96; H -1.39 -0.65 3.95; H -2.73 -1.37 3.00; H -2.24 0.30 2.70; Cl -2.24 -1.84 0.23; N 0.72 0.88 2.85; H 1.62 1.35 2.91; H 0.28 0.90 3.76; N 0.91 -0.46 2.40; H 0.72 -0.31 1.04; H 1.51 -1.01 3.00"}]}], "rates": {"°C": [100, 200, 300, 400], "log10_rate_constant_cm3_per_molecule_and_s": {"ωB97M-V": [-44.6, -38.4, -34.2, -31.3], "PW6B95-D3(BJ)": [-44.4, -38.2, -34.1, -31.2], "PBE0-D3(BJ)": [-43.0, -37.2, -33.2, -30.4], "r²SCAN-D4": [-42.3, -36.6, -32.8, -30.0], "CCSD(T)": [-45.6, -39.2, -34.9, -31.8], "range": [3.3, 2.6, 2.1, 1.8]}, "ωB97M-V_log10_chance_per_collision": [-35.2, -29.1, -25.0, -22.1], "ωB97M-V_limited_at_300_°C_by": "a saddle", "ωB97M-V_tunnelling_factor_at_the_highest_saddle": [3.5, 2.0, 1.6, 1.4]}, "run_times": ["search over shapes, conformers and spins, with the learned potential OrbMol-v2, 4 runs (5 to 15 atoms): 9 to 36 s each on 4 vCPUs (AMD EPYC, Intel Xeon).", "ωB97X-D3(BJ) relaxations and vibrations, and single points in four functionals, in PySCF, 2 runs (14 to 15 atoms): 279 to 333 s each on 8 vCPUs (AMD EPYC, Intel Xeon).", "ωB97X-D3(BJ) relaxations and vibrations, and single points in four functionals, in PySCF, 2 runs (5 to 6 atoms): 15 to 35 s each on 4 vCPUs (AMD EPYC).", "search for a reaction's path, with the learned potential OrbMol-v2, 2 runs (20 atoms): 574 to 706 s each on 16 vCPUs (AMD EPYC).", "ωB97X-D3(BJ) saddle search and vibrations, and single points in four functionals, in PySCF (20 atoms): 1,227 s on 8 vCPUs (Intel Xeon).", "CCSD(T) in a triple-zeta basis, and MP2 in that and a quadruple-zeta one, in PySCF (20 atoms): 4,080 s on 32 vCPUs (AMD EPYC).", "CCSD(T) in a triple-zeta basis, and MP2 in that and a quadruple-zeta one, in PySCF, 2 runs (14 to 15 atoms): 504 to 1,217 s each on 16 vCPUs (AMD EPYC).", "CCSD(T) in a triple-zeta basis, and MP2 in that and a quadruple-zeta one, in PySCF, 2 runs (5 to 6 atoms): 7 to 22 s each on 4 vCPUs (AMD EPYC)."]}